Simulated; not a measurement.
{"material": "P6₃/mmc V₂AlC(0001) on F-43m GaAs(111)B", "family": "metals on semiconductors and insulators", "design": {"substrate": "GaAs", "film": "V2AlC", "fit": 1}, "method": "One abrupt interface between two stoichiometric slabs in vacuum, at 0 K, with the film strained to the substrate. Indices are on the axes of each space group's standard setting. Each crystal was relaxed beforehand in r²SCAN+rVV10 in VASP. The learned potential PET-MAD ranked its faces and endings, and with D3 chose the arrangement, and but for magnetic metals and some other magnets set the film's thinning and inner displacements and each slab's far face, which DFT holds as they are. r²SCAN+rVV10 in our DFT code (PAW, 480 eV, dipole correction) relaxed up to 6 Å on each side of the interface, and the same atoms of each slab alone, for up to three pairs of endings. The values are those of the pair with the highest work of separation less the cost of its two cuts, which is the potential's less what the bare slabs gain in DFT. Band edges are those of the unstrained bulk crystals in HSE06, plus any spin–orbit shift from r²SCAN in VASP, lined up by the atoms' potentials in each slab's middle, and followed to the interface along any field there.", "check_against_measurements": {"summary": "The barriers were compared with published measurements on 249 pairs, whatever face was measured and with a pair's two barriers related by its measured gap, and were 0.45 eV off for electrons and 0.53 for holes (root mean square), with the largest misses on wide gaps. Their differences between two substrates under one metal beat predicting none, though for electrons only narrowly without the gaps of over 5 eV, but those between two metals on one substrate didn't: they were 0.44 eV off against 0.38, though 70% of those measured at 0.2 eV or more had the right sign. The works were compared with those of 62 pairs, mostly from liquid drops on ceramics or glass and then raised by 28% (the median by which the solid metals' calculated surface energies exceed their liquids' measured surface tensions), and were 0.76 J/m² too high on average, most of all on nitrides, SiC and diamond, and their differences were worse than predicting none (1.04 against 0.54 J/m²). The dipole is unchecked. Where two metals' barriers were calculated to differ by 0.65 eV or more, the measured difference was typically a third of that, so a ranking of metals is the calculation's, and may not hold in real contacts. The 25 electron barriers that were calculated at 0.6 eV or less, with 1.5 eV or more for holes, were 0.5 eV too low on average. About a fifth of the library was added after this comparison: most of its magnets, ordered alloys and semimetals, every crystal of over 24 atoms, and those with Pr, Nd or a noble gas. Eleven electron barriers with those metals, seven of them Cr's, were then 0.77 eV off, or 0.43 without Cr on BN, which was 2.2 eV too low. Three more were stopped unfinished.", "properties": {"electron barrier": {"bar": "missed, with an error in a change of substrate of 0.63 eV, against a bar of 0.40 and 1.31 for predicting no change", "least_change_taken_as_resolved": "0.65 eV"}, "hole barrier": {"bar": "missed, with an error in a change of substrate of 0.80 eV, against a bar of 0.40 and 1.71 for predicting no change", "least_change_taken_as_resolved": "0.8 eV"}}, "failed": {"a barrier's change between two metals on one substrate": "an error of 0.44 eV, against a bar of 0.40 and 0.38 for predicting no change", "work of separation": "an error in a change of 1.04 J/m², against a bar of 0.45 and 0.54 for predicting no change"}}, "known_limit": "Against measurements of liquid metals on crystals with a gap, this method's works of separation did worse than predicting no change. They are those of ideal, clean faces, and can be many times the measured ones, above all on diamond, SiC and nitrides. Our DFT code often warns that a k-mesh, which is shifted off Γ, lacks the crystal's symmetry. For 107 bulk crystals with that warning, the HSE06 gaps were within 0.1 eV of VASP's. Its effect on the slabs is untested.", "warnings": ["Nothing tests how far the two crystals would react in time, or whether this interface could be grown. Other faces, endings or oxygen contents can give very different values."], "caution": "Some of these results are doubtful; see the notes after them.", "substrate": {"formula": "GaAs", "space_group": "F-43m", "lattice_lengths_A": [5.65, 5.65, 5.65], "face": "(111)B", "cells_in_the_ending": 4, "outer_planes_before_relaxing": "As₃, Ga₄ at 0.8 Å", "on_the_relaxed_bare_face": "each element's outermost atom lies at a depth of 0.0 Å for As and 1.1 Å for Ga", "hse06_gap_eV": 1.31, "r2scan_rvv10_gap_without_spin_orbit_coupling_eV": 1.02, "spin_orbit_coupling_included": true, "bare_ionisation_energy_eV": 5.85, "bare_electron_affinity_eV": 4.54}, "film": {"formula": "V2AlC", "space_group": "P6_3/mmc", "lattice_lengths_A": [2.88, 2.88, 13.097], "face": "(0001)", "cells_in_the_ending": 1, "outer_planes_before_relaxing": "V, C at 1.1 Å, V at 2.3 Å", "on_the_relaxed_bare_face": "each element's outermost atom lies at a depth of 0.0 Å for V, 1.0 Å for C and 4.2 Å for Al", "note": "The lattice lengths are the unstrained crystal's, and the bare levels the strained film's.", "bare_work_function_eV": 4.79}, "fit": "7 cells of V₂AlC(0001) on 4 of GaAs(111)B, with [1-540] along [10-1], in 55.3 Å² and 112 atoms; the film is strained by +4.9% and +4.9% in the plane and −3.0% along its normal", "values": {"electron_barrier_eV": 0.68, "hole_barrier_eV": 0.63, "work_of_separation_J_per_m2": 3.5, "shortest_distance_across_A": 2.47, "interface_dipole_eV": -0.44}, "standard_errors": {}, "definitions": {"electron_barrier_eV": "The substrate's conduction edge less the Fermi level.", "hole_barrier_eV": "The Fermi level less the substrate's valence edge.", "work_of_separation_J_per_m2": "The energy to part the interface into two relaxed slabs, with the film still strained.", "shortest_distance_across_A": "The shortest distance between an atom of the substrate and one of the film.", "interface_dipole_eV": "How far joining raises the film's levels against the substrate's, from where a common vacuum level puts them."}, "search": ["the learned potential PET-MAD, with D3's dispersion, relaxed 64 placings of 4 pairs of endings, and has a work of separation of 3.72 J/m² for this one", "GaAs(111)B is made neutral by a partly filled outer plane, and ends, before relaxing and in 4 cells of its face, in As₃, Ga₄ at 0.8 Å", "V₂AlC ends, before relaxing and in one cell of its face, in V, C at 1.1 Å, V at 2.3 Å"], "other_endings": ["in the same DFT with GaAs ending in Ga, As₄ at 2.4 Å, which ranks 1.27 J/m² behind: electron barrier 0.82 eV, hole barrier 0.49 eV, dipole +0.42 eV and work of separation 2.11 J/m², with a bare ionisation energy of 4.86 eV for GaAs and V–Ga nearest across (its joined cell's furthest atom, of Ga, moved 1.70 Å; less sure, for states deep in a bare slab's gap, a rearranged joined cell and a rearranged bare slab)"], "bonding": "shortest distance across 2.47 Å (V–As, the film's atom first); contacts within 1.17 times their covalent radii and 0.7 Å of both atoms' shortest: V–As 16.3 per nm² at 2.47–2.83 Å, V–Ga 16.3 per nm² at 2.56–2.73 Å", "structure": {"cell_A": [[7.99, 0.0, 0.0], [-3.995, 6.919, 0.0], [0.0, 0.0, 48.0]], "symbols": "As Ga Ga Ga Ga As As As As Ga Ga Ga Ga As As As As Ga Ga Ga Ga As As As As Ga Ga Ga Ga As As As As Ga Ga Ga Ga As As As As Ga Ga Ga Ga As As As As Ga Ga Ga Ga As As As Al V C V Al V C V Al V C V Al V C V Al V C V Al V C V Al V C V Al V C V Al V C V Al V C V Al V C V Al V C V Al V C V Al V C V", "substrate_atoms": 56, "positions_from_the_learned_potential_A": [[-2.0, 5.76, 6.92], [-3.78, 6.79, 8.48], [-2.0, 3.7, 8.48], [-0.22, 6.79, 8.49], [1.99, 3.46, 9.36], [-0.03, 4.62, 9.62], [1.99, 1.13, 9.62], [4.02, 4.62, 9.63], [5.98, 1.15, 9.01], [2.0, 1.17, 12.05], [0.01, 4.61, 12.05], [5.99, 1.16, 11.72], [3.98, 4.61, 12.05], [2.0, 5.77, 12.78], [3.99, 2.31, 12.78], [-2.0, 5.77, 12.78], [-0.0, 2.31, 12.78], [3.99, 2.31, 15.23], [2.0, 5.77, 15.23], [0.0, 2.31, 15.23], [-2.0, 5.77, 15.23], [0.0, 0.0, 16.04], [5.99, 3.46, 16.04], [3.99, 0.0, 16.04], [2.0, 3.46, 16.04], [5.99, 3.46, 18.49], [0.0, 0.0, 18.49], [2.0, 3.46, 18.49], [3.99, 0.0, 18.49], [2.0, 1.15, 19.3], [-0.0, 4.61, 19.3], [5.99, 1.15, 19.3], [3.99, 4.61, 19.3], [-0.0, 4.61, 21.75], [2.0, 1.15, 21.75], [3.99, 4.61, 21.75], [5.99, 1.15, 21.75], [3.99, 2.31, 22.57], [2.0, 5.77, 22.57], [0.0, 2.31, 22.57], [-2.0, 5.77, 22.57], [2.04, 5.72, 24.98], [3.99, 2.31, 25.12], [-1.98, 5.84, 24.98], [-0.07, 2.3, 24.98], [-1.97, 3.58, 25.82], [-0.0, 0.0, 25.85], [1.88, 3.43, 25.82], [0.09, 6.84, 25.83], [-0.0, 0.01, 28.32], [-1.57, 4.07, 28.21], [0.31, 6.25, 28.21], [1.26, 3.52, 28.21], [2.46, 1.06, 28.56], [3.68, 4.26, 28.56], [5.84, 1.6, 28.56], [-1.71, 4.95, 41.08], [-2.28, 6.59, 38.92], [-0.57, 6.27, 37.86], [-1.72, 4.95, 36.79], [-2.29, 6.59, 34.67], [-1.7, 4.93, 32.51], [-0.6, 6.25, 31.46], [-2.31, 6.65, 30.46], [0.01, 0.01, 41.08], [-0.57, 1.65, 38.92], [1.14, 1.32, 37.86], [7.98, 0.01, 36.79], [-0.57, 1.65, 34.67], [7.99, 0.0, 32.56], [1.14, 1.34, 31.5], [-0.6, 1.6, 30.46], [3.43, 3.96, 41.08], [2.85, 5.61, 38.92], [4.56, 5.28, 37.86], [3.42, 3.96, 36.79], [2.85, 5.61, 34.67], [3.42, 3.97, 32.54], [4.58, 5.26, 31.5], [2.9, 5.61, 30.46], [5.71, 1.98, 41.08], [5.13, 3.63, 38.92], [-1.15, 3.3, 37.86], [5.7, 1.98, 36.79], [5.13, 3.63, 34.67], [5.71, 1.98, 32.54], [-1.12, 3.29, 31.46], [5.16, 3.57, 30.43], [1.15, 5.94, 41.08], [4.56, 0.66, 38.92], [6.27, 0.34, 37.86], [1.14, 5.94, 36.79], [4.56, 0.66, 34.67], [1.11, 5.93, 32.51], [6.25, 0.33, 31.5], [4.5, 0.67, 30.43], [0.58, 2.97, 41.08], [-0.0, 4.62, 38.92], [1.71, 4.29, 37.86], [0.57, 2.97, 36.79], [-0.0, 4.62, 34.67], [0.58, 2.99, 32.51], [1.7, 4.32, 31.46], [-0.0, 4.62, 30.3], [2.86, 1.0, 41.08], [2.28, 2.64, 38.92], [3.99, 2.31, 37.86], [2.85, 0.99, 36.79], [2.28, 2.64, 34.67], [2.84, 0.99, 32.54], [3.99, 2.31, 31.51], [2.32, 2.69, 30.43]], "relaxed_positions_A": [[-2.0, 5.76, 6.92], [-3.78, 6.79, 8.48], [-2.0, 3.7, 8.48], [-0.22, 6.79, 8.49], [1.99, 3.46, 9.36], [-0.03, 4.62, 9.62], [1.99, 1.13, 9.62], [4.02, 4.62, 9.63], [5.98, 1.15, 9.01], [2.0, 1.17, 12.05], [0.01, 4.61, 12.05], [5.99, 1.16, 11.72], [3.98, 4.61, 12.05], [2.0, 5.77, 12.78], [3.99, 2.31, 12.78], [-2.0, 5.77, 12.78], [0.0, 2.31, 12.78], [3.99, 2.31, 15.23], [2.0, 5.77, 15.23], [0.0, 2.31, 15.23], [-2.0, 5.77, 15.23], [0.0, 0.0, 16.04], [5.99, 3.46, 16.04], [3.99, 0.0, 16.04], [2.0, 3.46, 16.04], [5.99, 3.46, 18.49], [0.0, 0.0, 18.49], [2.0, 3.46, 18.49], [3.99, 0.0, 18.49], [2.0, 1.15, 19.3], [0.0, 4.61, 19.3], [5.99, 1.15, 19.3], [3.99, 4.61, 19.3], [0.0, 4.61, 21.75], [2.0, 1.15, 21.75], [3.99, 4.61, 21.75], [5.99, 1.15, 21.75], [3.99, 2.31, 22.57], [2.0, 5.77, 22.57], [0.0, 2.31, 22.57], [-2.0, 5.77, 22.57], [2.05, 5.7, 24.98], [3.99, 2.31, 25.13], [-1.95, 5.84, 24.98], [-0.08, 2.29, 24.98], [-1.98, 3.58, 25.84], [0.01, -0.01, 25.86], [1.87, 3.42, 25.84], [0.11, 6.85, 25.84], [-0.01, -0.01, 28.33], [-1.61, 4.19, 28.23], [0.38, 6.23, 28.24], [1.16, 3.47, 28.23], [2.45, 1.05, 28.51], [3.63, 4.24, 28.52], [5.86, 1.64, 28.52], [-1.7, 4.95, 41.05], [-2.28, 6.6, 38.89], [-0.57, 6.27, 37.82], [-1.71, 4.95, 36.76], [-2.28, 6.6, 34.63], [-1.71, 4.92, 32.51], [-0.58, 6.25, 31.44], [-2.3, 6.63, 30.45], [0.01, 0.01, 41.05], [-0.57, 1.65, 38.89], [1.14, 1.33, 37.82], [7.99, 0.01, 36.76], [-0.57, 1.65, 34.63], [7.98, 0.01, 32.55], [1.14, 1.34, 31.48], [-0.58, 1.63, 30.45], [3.43, 3.96, 41.05], [2.85, 5.61, 38.89], [4.57, 5.28, 37.82], [3.42, 3.96, 36.76], [2.85, 5.61, 34.63], [3.41, 3.97, 32.53], [4.57, 5.27, 31.48], [2.89, 5.61, 30.44], [5.72, 1.99, 41.05], [5.14, 3.63, 38.89], [-1.14, 3.3, 37.82], [5.71, 1.98, 36.76], [5.14, 3.63, 34.63], [5.7, 1.99, 32.53], [-1.12, 3.3, 31.45], [5.14, 3.58, 30.39], [1.15, 5.94, 41.05], [4.57, 0.67, 38.89], [6.28, 0.34, 37.82], [1.14, 5.94, 36.76], [4.57, 0.67, 34.63], [1.11, 5.95, 32.5], [6.26, 0.34, 31.48], [4.53, 0.69, 30.4], [0.58, 2.98, 41.05], [0.0, 4.62, 38.89], [1.71, 4.29, 37.82], [0.57, 2.97, 36.76], [0.0, 4.62, 34.63], [0.59, 2.99, 32.51], [1.7, 4.31, 31.45], [-0.0, 4.61, 30.32], [2.86, 1.0, 41.05], [2.28, 2.64, 38.89], [3.99, 2.32, 37.82], [2.85, 1.0, 36.76], [2.28, 2.64, 34.63], [2.84, 0.99, 32.53], [3.99, 2.32, 31.48], [2.31, 2.68, 30.39]], "largest_force_eV_per_A": 0.032}, "notes_on_the_results": {"warnings": ["Alone, the slab of GaAs has states deep in its gap, as a face that isn't fully reconstructed does. Its bare levels, the dipole and the work may therefore be far from a real surface's, and so may the line-up where the crystals hardly bond."]}, "run_times": ["structure search with the learned potential PET-MAD and D3 (112 atoms): 357 s on 16 vCPUs (AMD EPYC).", "r²SCAN+rVV10 potentials and edges of a bulk crystal in our DFT code (2 atoms): 9 s on 16 vCPUs (Intel Xeon).", "HSE06 band edges of a bulk crystal in our DFT code (2 atoms): 11 s on 16 vCPUs (Intel Xeon).", "r²SCAN+rVV10 relaxation of a slab in our DFT code, 5 runs (56 to 112 atoms): 38 to 337 s each on 16 vCPUs (AMD EPYC, Intel Xeon).", "r²SCAN+rVV10 single point of a slab in our DFT code, 2 runs (112 atoms): 253 to 298 s each on 60 vCPUs (Intel Xeon).", "r²SCAN+rVV10 single point of a slab in our DFT code, 3 runs (56 atoms): 129 to 154 s each on 16 vCPUs (AMD EPYC, Intel Xeon)."]}